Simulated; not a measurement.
{"series": "NH₂ replaced by Br, on GaN(0001), with NH₂ on three in four of the top Ga atoms and NH₃ on the rest", "what_changes": "the coverage", "about": "These values are gathered from the members' own records, and the series may have further members that aren't given here. A pair of members is compared in the methods that have both. The methods disagree on it if two put it in opposite orders, each by more than any stated margin, and it's otherwise too close to tell if one is within that margin. Signs are counted likewise. A percentage is null where the mean size is within the margin. Agreement between methods doesn't show that they're right.", "quantities": [{"quantity": "the mean energy of NH₂(surface) + HBr(g) → Br(surface) + NH₃(g), in eV", "methods_and_checks": ["r²SCAN+rVV10, on the lowest structures that a search on learned potentials and DFT's relaxations found. A mean or a change counts from the starting surface. RPBE, rev-vdW-DF2 and HSE06 are single points on the r²SCAN+rVV10 structures and lattice, and of those only rev-vdW-DF2 has dispersion. The cell keeps the untreated lattice, so a modified layer can be strained. Energies have no zero-point, thermal or spin–orbit terms, and none is a barrier. These values haven't been checked against measurements."], "members": [{"member": "1.0 per nm², or 1/12 for each (1×1) cell of the unreconstructed face", "note": "The added atoms lie on the surface, and break none of its back bonds.", "r²SCAN+rVV10": -1.29, "RPBE": -1.13, "rev-vdW-DF2": -1.23, "HSE06": -1.25}, {"member": "2.9 per nm², or 1/4 for each (1×1) cell of the unreconstructed face", "note": "Back bonds broken in the cell, besides those of the atoms that were exchanged: 3. Added atoms that lie beneath a neighbour: 0. Atoms other than H, N, O, S and halogens that lie over 1.2 Å from the starting places that they best match: 1 Ga (up to 5.6 Å; 1 lifted by over 1.5 Å, and at most 2.7). New bonds to the starting surface's terminal groups aren't counted, though those can take part. The starting surface had 2 NH₃ more.", "r²SCAN+rVV10": -1.11, "RPBE": -1.21, "rev-vdW-DF2": -1.08, "HSE06": -1.2}, {"member": "5.7 per nm², or 1/2 for each (1×1) cell of the unreconstructed face", "note": "Back bonds broken in the cell, besides those of the atoms that were exchanged: 3. Added atoms that lie beneath a neighbour: 0. Atoms other than H, N, O, S and halogens that lie over 1.2 Å from the starting places that they best match: 1 Ga (up to 5.7 Å; 1 lifted by over 1.5 Å, and at most 2.7). New bonds to the starting surface's terminal groups aren't counted, though those can take part. The starting surface had 2 NH₃ more.", "r²SCAN+rVV10": -0.96, "RPBE": -0.91, "rev-vdW-DF2": -0.9, "HSE06": -0.97}, {"member": "8.6 per nm², or 3/4 for each (1×1) cell of the unreconstructed face", "note": "Back bonds broken in the cell, besides those of the atoms that were exchanged: 3. Added atoms that lie beneath a neighbour: 0. Atoms other than H, N, O, S and halogens that lie over 1.2 Å from the starting places that they best match: 1 Ga (up to 6.5 Å; 1 lifted by over 1.5 Å, and at most 3.3). New bonds to the starting surface's terminal groups aren't counted, though those can take part. The starting surface had 2 NH₃ more.", "r²SCAN+rVV10": -0.63, "RPBE": -0.63, "rev-vdW-DF2": -0.61, "HSE06": -0.64}], "agreement": {"margin": 0.03, "all methods": {"on_each_member's_sign": {"agree": 4, "disagree": 0}, "on_each_pair's_order": {"agree": 5, "disagree": 1}}, "RPBE against r²SCAN+rVV10": {"on_each_member's_sign": {"agree": 4, "disagree": 0}, "on_each_pair's_order": {"agree": 5, "disagree": 1}, "mean_difference": 0.0275, "mean_absolute_difference_as_percent_of_the_mean_size": 7.8, "mean_absolute_difference_in_changes_between_members_as_percent_of_their_mean_size": 39.0}, "rev-vdW-DF2 against r²SCAN+rVV10": {"on_each_member's_sign": {"agree": 4, "disagree": 0}, "on_each_pair's_order": {"agree": 6, "disagree": 0}, "mean_difference": 0.0425, "mean_absolute_difference_as_percent_of_the_mean_size": 4.3, "mean_absolute_difference_in_changes_between_members_as_percent_of_their_mean_size": 7.0}, "HSE06 against r²SCAN+rVV10": {"on_each_member's_sign": {"agree": 4, "disagree": 0}, "on_each_pair's_order": {"agree": 6, "disagree": 0}, "mean_difference": -0.0175, "mean_absolute_difference_as_percent_of_the_mean_size": 3.8, "mean_absolute_difference_in_changes_between_members_as_percent_of_their_mean_size": 18.3}}}, {"quantity": "the rise of the vacuum level over the slab's inside, in eV", "methods_and_checks": [{"for": ["1.0 per nm², or 1/12 for each (1×1) cell of the unreconstructed face"], "about": "r²SCAN+rVV10, on the lowest structures that a search on learned potentials and DFT's relaxations found. A mean or a change counts from the starting surface. RPBE, rev-vdW-DF2 and HSE06 are single points on the r²SCAN+rVV10 structures and lattice, and of those only rev-vdW-DF2 has dispersion. The cell keeps the untreated lattice, so a modified layer can be strained. Energies have no zero-point, thermal or spin–orbit terms, and none is a barrier. These values haven't been checked against measurements."}, {"for": ["2.9 per nm², or 1/4 for each (1×1) cell of the unreconstructed face", "5.7 per nm², or 1/2 for each (1×1) cell of the unreconstructed face", "8.6 per nm², or 3/4 for each (1×1) cell of the unreconstructed face"], "about": "r²SCAN+rVV10, on the lowest structures that a search on learned potentials and DFT's relaxations found. A mean or a change counts from the starting surface. RPBE, rev-vdW-DF2 and HSE06 are single points on the r²SCAN+rVV10 structures and lattice, and of those only rev-vdW-DF2 has dispersion. The cell keeps the untreated lattice, so a modified layer can be strained. Energies have no zero-point, thermal or spin–orbit terms, and none is a barrier. These values haven't been checked against measurements. A rebuilt layer's shift of levels depends on the structure that its search ended in, which all the methods share. In 76 such layers a second search moved it by a mean 22% (0.24 eV) in r²SCAN+rVV10, and by up to 2 eV, with a change of sign. It moved 78 plain overlayers' shifts by a mean 4%, and seven of those by 0.05 to 0.5 eV."}], "members": [{"member": "1.0 per nm², or 1/12 for each (1×1) cell of the unreconstructed face", "r²SCAN+rVV10": 0.35, "RPBE": 0.33, "rev-vdW-DF2": 0.33, "HSE06": 0.35}, {"member": "2.9 per nm², or 1/4 for each (1×1) cell of the unreconstructed face", "r²SCAN+rVV10": 1.22, "RPBE": 1.19, "rev-vdW-DF2": 1.16, "HSE06": 1.23}, {"member": "5.7 per nm², or 1/2 for each (1×1) cell of the unreconstructed face", "r²SCAN+rVV10": 1.8, "RPBE": 1.74, "rev-vdW-DF2": 1.7, "HSE06": 1.81}, {"member": "8.6 per nm², or 3/4 for each (1×1) cell of the unreconstructed face", "r²SCAN+rVV10": 2.64, "RPBE": 2.54, "rev-vdW-DF2": 2.48, "HSE06": 2.66}], "agreement": {"margin": 0.03, "all methods": {"on_each_member's_sign": {"agree": 4, "disagree": 0}, "on_each_pair's_order": {"agree": 6, "disagree": 0}}, "RPBE against r²SCAN+rVV10": {"on_each_member's_sign": {"agree": 4, "disagree": 0}, "on_each_pair's_order": {"agree": 6, "disagree": 0}, "mean_difference": -0.0525, "mean_absolute_difference_as_percent_of_the_mean_size": 3.5, "mean_absolute_difference_in_changes_between_members_as_percent_of_their_mean_size": 3.6}, "rev-vdW-DF2 against r²SCAN+rVV10": {"on_each_member's_sign": {"agree": 4, "disagree": 0}, "on_each_pair's_order": {"agree": 6, "disagree": 0}, "mean_difference": -0.085, "mean_absolute_difference_as_percent_of_the_mean_size": 5.7, "mean_absolute_difference_in_changes_between_members_as_percent_of_their_mean_size": 6.2}, "HSE06 against r²SCAN+rVV10": {"on_each_member's_sign": {"agree": 4, "disagree": 0}, "on_each_pair's_order": {"agree": 6, "disagree": 0}, "mean_difference": 0.01, "mean_absolute_difference_as_percent_of_the_mean_size": 0.7, "mean_absolute_difference_in_changes_between_members_as_percent_of_their_mean_size": 0.8}}}, {"quantity": "the energy to take off GaBr₃(g), in eV", "methods_and_checks": ["r²SCAN+rVV10. Each value is one local removal from the lowest structure that a search found, with ligands from within 5 Å. What stays behind was only relaxed, so a value is an upper bound, and can jump by several eV between members with the atom that was within reach and how well its hole heals. All the methods share those structures, so their agreement doesn't make such a jump a trend in etching. None has been checked against a measurement. RPBE, rev-vdW-DF2 and HSE06 are single points on the r²SCAN+rVV10 structures and lattice, and of those only rev-vdW-DF2 has dispersion. The cell keeps the untreated lattice, so a modified layer can be strained. Energies have no zero-point, thermal or spin–orbit terms, and none is a barrier."], "members": [{"member": "2.9 per nm², or 1/4 for each (1×1) cell of the unreconstructed face", "note": "Bonds cut: 3 Ga–N and 2 Ga–Br. It had 1 of its 3 ligands, and took 2 from other atoms.", "r²SCAN+rVV10": 6.2, "RPBE": 3.47, "rev-vdW-DF2": 5.45, "HSE06": 5.16}, {"member": "5.7 per nm², or 1/2 for each (1×1) cell of the unreconstructed face", "note": "Bonds cut: 3 Ga–N and 2 Ga–Br. It had 1 of its 3 ligands, and took 2 from other atoms.", "r²SCAN+rVV10": 4.82, "RPBE": 2.01, "rev-vdW-DF2": 4.1, "HSE06": 3.76}, {"member": "8.6 per nm², or 3/4 for each (1×1) cell of the unreconstructed face", "note": "Bonds cut: 2 Ga–N and 1 Ga–Br. It had 2 of its 3 ligands, and took 1 from other atoms. With the rest in its lowest known form it would be 2.02 eV in r²SCAN+rVV10.", "r²SCAN+rVV10": 2.13, "RPBE": 0.0, "rev-vdW-DF2": 1.71, "HSE06": 1.27}], "agreement": {"margin": 0.03, "all methods": {"on_each_member's_sign": {"agree": 2, "disagree": 0, "too_close_to_tell": 1}, "on_each_pair's_order": {"agree": 3, "disagree": 0}}, "RPBE against r²SCAN+rVV10": {"on_each_member's_sign": {"agree": 2, "disagree": 0, "too_close_to_tell": 1}, "on_each_pair's_order": {"agree": 3, "disagree": 0}, "mean_difference": -2.56, "mean_absolute_difference_as_percent_of_the_mean_size": 58.3, "mean_absolute_difference_in_changes_between_members_as_percent_of_their_mean_size": 16.7}, "rev-vdW-DF2 against r²SCAN+rVV10": {"on_each_member's_sign": {"agree": 3, "disagree": 0}, "on_each_pair's_order": {"agree": 3, "disagree": 0}, "mean_difference": -0.63, "mean_absolute_difference_as_percent_of_the_mean_size": 14.4, "mean_absolute_difference_in_changes_between_members_as_percent_of_their_mean_size": 8.1}, "HSE06 against r²SCAN+rVV10": {"on_each_member's_sign": {"agree": 3, "disagree": 0}, "on_each_pair's_order": {"agree": 3, "disagree": 0}, "mean_difference": -0.987, "mean_absolute_difference_as_percent_of_the_mean_size": 22.5, "mean_absolute_difference_in_changes_between_members_as_percent_of_their_mean_size": 4.9}}}]}